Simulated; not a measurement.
{"formula": "Rh2SnSi", "space_group": "P2_1/c", "property": "electric field gradients and quadrupole couplings", "method": {"name": "r²SCAN", "program": "dft", "known_error": "In our tests on 74 crystals, 83 quadrupole couplings of various elements lay typically 10% from the measured ones, and within 25% four times in five, though small ones can be far off."}, "notes": ["The gradients are for atoms at rest. Vzz is the tensor's principal value of largest size. A site's number counts its element's sites in the structure's order.", "Spin–orbit coupling is left out, which can move the gradients at and beside Sn. In our tests it moved some heavy elements' by next to nothing, and Bi's in Bi₂Se₃ by over half."], "caution": "Some of these results are doubtful; see the notes after them.", "structure": {"cell": {"a": 7.162, "b": 6.35, "c": 5.648, "beta": 90.12}, "sites": [["Rh", "4e", 0.0912, 0.2072, 0.0069], ["Rh", "4e", 0.3199, 0.7152, 0.4876], ["Sn", "4e", 0.3829, 0.102, 0.291], ["Si", "4e", 0.1131, 0.5533, 0.1925]], "relaxed_in": "r²SCAN", "starting_structure": "a guess, made by putting other elements into another crystal's structure, and relaxing or resizing it with learned potentials"}, "values": {"sites": {"Rh1": {"Vzz_1e21_V_per_m2": 5.61, "asymmetry": 0.56, "Vzz_axis": "at 30° to its shortest bond (to Si)"}, "Rh2": {"Vzz_1e21_V_per_m2": 5.65, "asymmetry": 0.95, "Vzz_axis": "at 32° to its shortest bond (to Si)"}, "Sn": {"Vzz_1e21_V_per_m2": -10.1, "asymmetry": 0.91}, "Si": {"Vzz_1e21_V_per_m2": -2.62, "asymmetry": 0.93}}}, "ground_state": {"method": "r²SCAN", "program": "dft", "energy_above_hull_meV_per_atom": 0, "magnetic_order": "none"}, "notes_on_the_results": {"notes": ["By Löwdin's projections, Rh1's d orbitals hold 8.42 electrons, and dxy + dx²−y² − (dxz + dyz)/2 − dz² is −0.05, with z along the axis of Vzz; Rh2's d orbitals hold 8.46 electrons, and dxy + dx²−y² − (dxz + dyz)/2 − dz² is −0.10, with z along the axis of Vzz. These counts move charge from anions to cations, so they compare only between sites with like neighbours, and to about 0.03 electron. A positive imbalance makes Vzz more positive, but uneven p orbitals, which aren't counted, often outweigh it.", "At Sn and Si, a coarser mesh of k-points may change the gradient by up to a quarter, or by 0.04 × 10²¹ V/m² where it is small.", "Where the asymmetry is near 1, Vzz's sign and axis say little."]}, "run_times": {"this_property": ["r²SCAN single point with electric field gradients, 2 runs (16 atoms): 23 s (360 k-points) and 40 s (720 k-points) on 16 vCPUs (Intel Xeon).", "r²SCAN single point (16 atoms, 360 k-points): 34 s on 16 vCPUs (Intel Xeon).", "Together these used 26 vCPU-minutes."]}}